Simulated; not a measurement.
{"film": "amorphous In–Zn oxide (In:Zn = 1:3)", "defect": "one Cl in place of an O", "series": "Cl atoms in place of O in amorphous In–Zn oxide (In:Zn = 1:3), from site to site", "method": "Plane-wave PAW DFT in our DFT code, at the one k-point (¼, ¼, ¼) and at the film's own fixed lattice. r²SCAN found the structures, with the middle of a smooth cutoff at 330 eV in the searches and then at 540 eV. HSE06, DD-PBE0 and HISS are single points at those structures, at 510 eV. DD-PBE0 has 1/ε∞ = 0.252 of exact exchange, by the film's calculated ε∞, and HISS is a double range-separated hybrid. An even number of electrons was relaxed without spin, and then tested for a lower magnetic state in r²SCAN, but not in the hybrids. \"HSE06, relaxed\" is no single point, but has each structure converged again in HSE06. At each charge DFT relaxed starting structures about the site. Where a first round of those gave a form of the wanted sort, with an even number of electrons, a learned potential proposed more. The lowest form of that sort was taken, which needn't be the lowest in the cell. Where hops were searched, it then settled, step by step, into any lower minimum that it reaches with its charge kept, either over less than 0.2 eV or, if that minimum is no hop away, by a way no higher than its lowest hop. The film wasn't annealed about it. At +1 it's the ion Cl⁻ at the chosen O's site, or within 2.5 Å of it. At −1, r²SCAN searched for a form that traps two further electrons on metals, of which one lies within 4.2 Å of that site or of the ion. Where there is none, or the level (+1/−1) lies over the conduction edge, it's a shallow donor as far as this search shows, and any such trap is at most metastable. Its starts had the ion at or beside its site, so that form and level are for an ion that has had no time to diffuse away. Parting into a neutral vacancy and a distant ion is often lower, and is estimated apart, where both were calculated. That adds the vacancy's formation energy to that of the added ion that is its cell's lowest in r²SCAN, with no interaction or barrier. Charge 0 wasn't searched, since all three traps of one electron that we tested gave it to the band in a larger cell. A hop moves the defect by over 1.5 Å, or changes which anions are bonded to each other. It keeps its charge all the way, and in r²SCAN has a barrier back of at least 0.15 eV. Ways on which the charge leaves for a band weren't aimed at, and don't count. A move of under 2.5 Å counts only if the ion both loses a metal and gains one. Changing places with an O was hardly searched. A hop may only cross the void that it's in, and leaving that can take several times as much, so the lowest doesn't show how mobile it is. Its hops were aimed at places between the film's atoms. Most leave its own site vacant, though an O may move in. Those by way of a second vacancy, which may be far lower, weren't searched. A hop's barrier is r²SCAN's highest saddle over the start, with no zero-point energy or correction for images. Where it has several, those within 0.1 eV of that one were tested too, and some lower ones, as where its prefactor is large. Its rate adds the waiting time over any of them that lengthens the wait by a quarter or more in some method. An untested one may still be the slowest. A rate is along that one way, and counts no time in any minimum but the start. A hop's end may fall further. A single hop may be undone, so these aren't the activation energies of diffusion. Climbing-image nudged elastic bands (NEBs) ran towards the likeliest neighbouring minima. A saddle was sought at each hump, and any that converged was relaxed down both sides, until saddles, or NEBs with no hump, joined the two ends, or a few rounds had run. The lowest hops found are given, with each sort of end in turn. Rates are from harmonic transition-state theory with quantum modes and no thermal expansion, times Skodje and Truhlar's tunnelling factor for a parabolic barrier. A prefactor is one saddle's rate divided by exp(−barrier/kT), so it includes the zero-point energy, which the barrier leaves out. Every method's rate has r²SCAN's prefactor, in which any other mode within 15 cm⁻¹ of zero counts as 15. The modes are the whole cell's, at the lower cutoff. Structures and charges are r²SCAN's. A way that was still unjoined after a few rounds of NEBs was dropped, unless those put it under every joined hop, in which case more were run. In, Ga and Zn count as bonded to O, F or N within 2.65, 2.35 and 2.5 Å, and to Cl within 0.35 more. Two anions are bonded within 2.1 Å, or 2.3 with Cl. A metal's count of O leaves out an added O₂. Its bond to O is broken or made if it passes that length by 0.15 Å on both sides.", "film's_making": "The film is modelled by 7 cubic, periodic and stoichiometric cells of 153 atoms, with no surface and no hydrogen of their own. A learned potential cooled each from a melt, at 30 K/ps from 1,900 to 700 K, at no pressure. Most compositions were cooled more slowly, but those like this one then tend to crystallise. 3 more of this film's cells were dropped for beginning to crystallise. r²SCAN relaxed the cells to zero pressure, though a cube keeps a shear stress of about 1 GPa, and aged them: it put a vacancy (neutral, and +2) or a proton at each O, or a hydride beside each metal atom, relaxed, undid that and relaxed again, and kept any form that was over 0.04 eV lower with no O–O or metal–metal bond. A wider search can still find lower ones. A sputtered or ALD film isn't made so, and its structure may differ.", "known_errors": "At 14 sites of seven such defects in two compositions, r²SCAN's search was repeated with about twice the starts and paths. Two, of F and Cl in an O's place, found lower starts and hadn't ended. Of the others' 14 lowest barriers, eight stayed within 0.05 eV, and six fell, by 3 to 23%, so a lower hop is often missed. Converged again in cells four times as large, in r²SCAN at the lower cutoff, 13 barriers moved by 0.06 eV (root mean square; 4% of their mean), and one of them by about 20%. Another, which moves 26 atoms, didn't converge there. At the same structures, 94 r²SCAN barriers, none of them O₂'s, differed in VASP by 0.05 eV (root mean square; 4% of their mean), and the oxide ion's by 9%. Against the RPA at the same structures, 131 barriers of F, Cl, N₂ and the oxide ion differed by 8% in r²SCAN, 4% in HSE06, 5% in DD-PBE0 and 14% in HISS (root mean squares, over their mean of 1.3 eV). These defects' prefactors weren't tested, and nor was the harmonic approximation.", "lab_check": "We know of no measured barrier or rate that is surely this defect's, so these values are unchecked.", "cell": {"atoms": "In18 Zn54 O81", "side_Å": 12.46, "film's_density_g/cm³": 6.03}, "site": "cell 6, site 104 (Zn4), an O that was chosen at random, apart from its cell's others", "charges": [{"charge": "+1", "start": {"it_is": "a chloride ion", "its_anions": [{"atom": "Cl", "its_metals_(and_how_many_O_each_has)": "Zn at 2.32 Å (3 O), Zn at 2.46 Å (3 O), Zn at 2.56 Å (4 O)", "Bader_charge_e": -0.66}]}, "search": "36 relaxations at neighbouring places, 31 NEBs and 15 saddles, some of which may be the same", "hops": [{"hop": "Cl moves to another place", "its_move_Å": 4.55, "its_metals": {"kept": "none", "lost": "Zn3", "gained": "Zn3"}, "from_its_site_at_the_start_and_the_end_Å": [0.4, 4.4], "an_O_ends_within_1_Å_of_where_it_was": false, "saddles_on_the_way": 3, "film's_change": {"furthest_move": "Cl by 4.55 Å", "move_over_0.5_Å": "1 Cl, 2 Zn and 4 O", "bonds_broken": "4 Zn–O", "bonds_made": "4 Zn–O"}, "saddle": {"its_unstable_mode_moves_most": "Zn", "its_anions": [{"atom": "Cl", "its_metals_(and_how_many_O_each_has)": "Zn at 2.36 Å (2 O), Zn at 2.48 Å (3 O), Zn at 2.55 Å (4 O), Zn at 2.69 Å (4 O), Zn at 2.78 Å (4 O)", "Bader_charge_e": -0.66}], "atoms_within_3.5_Å_of_the_moving_Cl_xyz": "Cl 0.00 0.00 0.00; Zn 0.91 0.90 1.98; Zn -0.02 1.94 -1.56; Zn 1.14 -1.41 -1.79; Zn -1.67 -1.71 1.23; O 0.82 0.55 -2.54; Zn -2.34 -0.61 -1.37; O -0.33 -1.27 2.53; Zn -2.01 1.63 1.20; O -2.78 -0.14 0.75; O 2.39 -1.64 -0.33; O -1.27 2.75 -0.30; O -0.59 1.86 2.54; O -2.23 -2.46 -0.75", "imaginary_wavenumber_cm⁻¹": 69}, "end": {"it_is": "a chloride ion", "its_anions": [{"atom": "Cl", "its_metals_(and_how_many_O_each_has)": "Zn at 2.31 Å (3 O), Zn at 2.35 Å (3 O), Zn at 2.49 Å (4 O)", "Bader_charge_e": -0.65}]}, "end_over_the_start_eV": {"r²SCAN": 2.23, "HSE06": 2.25, "DD-PBE0": 2.25, "HISS": 2.21, "HSE06, relaxed": 2.24}, "barrier_eV": {"r²SCAN": 2.76, "HSE06": 2.88, "DD-PBE0": 2.88, "HISS": 2.99, "HSE06, relaxed": 2.88}, "barrier's_range_across_methods": {"eV": 0.23, "percent_of_their_mean": 8}, "repeats": [{"method": "Exact exchange with RPA correlation in our DFT code, on r²SCAN's orbitals, with a screening cutoff of 200 eV and at the same k-point and structures. The program warns of so coarse a mesh, but in one InGaZnO₄ cell a 2×2×2 one moved a level and two barriers of vacancies or H by under 0.01 eV (about 1% of a barrier).", "barrier_eV": 2.92}], "zero-point_change_eV": -0.01, "rates": {"100 °C": {"prefactor_THz": 9.6, "log10_of_the_rate_per_second": {"r²SCAN": -24.3, "HSE06": -25.9, "DD-PBE0": -25.9, "HISS": -27.5, "HSE06, relaxed": -25.9}, "range_in_decades": 3.1}, "250 °C": {"prefactor_THz": 10.0, "log10_of_the_rate_per_second": {"r²SCAN": -13.6, "HSE06": -14.8, "DD-PBE0": -14.7, "HISS": -15.8, "HSE06, relaxed": -14.8}, "range_in_decades": 2.2}, "400 °C": {"prefactor_THz": 10.0, "log10_of_the_rate_per_second": {"r²SCAN": -7.7, "HSE06": -8.6, "DD-PBE0": -8.6, "HISS": -9.4, "HSE06, relaxed": -8.6}, "range_in_decades": 1.7}}}], "barriers_of_the_other_hops_that_were_found,_in_r²SCAN_at_the_lower_cutoff_eV": [2.98], "notes": ["While its hops were searched, it settled 0.05 eV under the first search's lowest form, in r²SCAN, and they start from there."]}], "note_on_the_runs": "A run of rough relaxations has up to four, with the time of all and the steps of the longest.", "run_times": ["rough r²SCAN relaxations of a search, in our DFT code, 10 runs (153 atoms): 270 to 1,287 s each on 4 vCPUs (AMD EPYC, Intel Xeon).", "rough r²SCAN bands, with their saddles and descents, in our DFT code, 31 runs (153 atoms): 170 to 3,313 s each on 4 vCPUs (AMD EPYC, AMD EPYC 9755, Intel Xeon).", "r²SCAN saddle search and single point, in our DFT code (153 atoms): 167 s on 8 vCPUs (AMD EPYC).", "single points in HSE06, DD-PBE0, HISS, with the search for lower states, in our DFT code, 2 runs (153 atoms): 40 to 43 s each on one H100.", "HSE06 saddle search and single point, in our DFT code (153 atoms): 26 s on one H100.", "r²SCAN relaxation and single point, in our DFT code (153 atoms): 137 s on 8 vCPUs (AMD EPYC).", "HSE06 relaxation and single point, in our DFT code (153 atoms): 28 s on one H100.", "the whole cell's rough r²SCAN force constants, by finite differences, in our DFT code, 2 runs (153 atoms): 148 to 186 s each on one H100.", "single point with r²SCAN, then the RPA, in our DFT code, 2 runs (153 atoms): 75 to 77 s each on one H100."]}